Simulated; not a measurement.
{"formula": "Cs2NbAt2Br4", "space_group": "I4/mmm", "property": "magnetic ground state among collinear orders", "method": {"name": "r²SCAN+rVV10", "program": "dft", "known_error": "On insulators without a U in our tests, it told rightly whether a magnet has a net moment or is an antiferromagnet in 124 of 135, missed measured ordered moments by 0.4 μB on average, and gave an order to 9 of 22 that really have none."}, "notes": ["The moments are spins alone, and a site's is that within a sphere whose radius is about 0.4 of its atom's shortest bond. That holds only a third to three quarters of a 4d or 5d ion's spin.", "The values with spin–orbit coupling rest on a further run, with no atom moved and the spins started along c. All the others leave it out.", "Nearly all the compounds of At from which the hull is built are copies of like elements' compounds, so a missing competing phase is likelier than usual.", "Spin–orbit coupling, left out unless a result names it, is strong in At. In our r²SCAN tests it raised four astatides' formation energies by 0.2 eV per At atom, lowered KAtF₄'s by as much, and narrowed the astatides' gaps by up to 0.9 eV.", "Without a U, the gap in r²SCAN+rVV10 of a compound with moments on an open d shell can be several times too narrow."], "caution": "Some of these results are doubtful; see the notes after them.", "structure": {"cell": {"a": 7.938, "c": 10.927}, "sites": [["Cs", "4d", 0, 0.5, 0.25], ["Nb", "2a", 0, 0, 0], ["At", "4e", 0, 0, 0.267], ["Br", "8h", 0.2296, 0.2296, 0]], "relaxed_in": "r²SCAN+rVV10", "starting_structure": "a guess, made by putting other elements into another crystal's structure, with its cell estimated from like compounds, by learned potentials and a fit to DFT's volumes"}, "values": {"magnetic_order": "ferromagnetic", "kind_of_order_is_decided_in_this_method": false, "net_moment_μB_per_formula_unit": 1.0, "magnetisation_T": 0.034, "site_moments_μB": {"Nb": 0.7}, "with_spin_orbit": {"sizes_of_spin_moments_μB": {"Nb": 0.73}, "net_spin_moment_μB_per_formula_unit": 1.01}, "without_it_on_the_same_k_points": {"sizes_of_spin_moments_μB": {"Nb": 0.7}, "net_spin_moment_μB_per_formula_unit": 1.0}, "list_of_orders_from_another_structure_or_filling": [{"order": "spins opposed in 1/4 of the Nb–Nb pairs at 7.79 Å", "energy_meV_per_magnetic_atom": -50}, {"order": "spins opposed in half of the Nb–Nb pairs at 7.79 Å", "energy_meV_per_magnetic_atom": -16.4}, {"order": "parallel spins", "energy_meV_per_magnetic_atom": 0}, {"order": "no moments", "energy_meV_per_magnetic_atom": 277}]}, "ground_state": {"method": "r²SCAN+rVV10", "program": "dft", "energy_above_hull_meV_per_atom": 11}, "notes_on_the_results": {"notes": ["By their coarse meshes of k-points, the list's energies can be several meV off.", "One compound that might be among its lowest competing phases, Nb₁₂At₂₁Br (structure by analogy, space group Pcc2, with 68 atoms in its primitive cell), went uncalculated, so the energy above the hull may be too low.", "The magnetic order is undecided, since the lowest states are too close to rank with confidence. One of them has opposed spins and no net moment, and the values are for another.", "This is the lowest state found from seven collinear starts. The list's distances and energies, per Nb, are from rougher runs with fewer k-points, on the structure to which parallel spins first relaxed. With the full k-points, the best other state lies 0.7 meV per Nb higher.", "Parallel spins gain 54 meV per Nb on leaving the crystal's symmetry, under which the electrons share a degenerate level's orbitals equally. That comes from filling some of those orbitals rather than others, together with the distortion, and mostly from the filling if the atoms hardly move.", "A distortion to a lower symmetry shifts atoms by up to 0.01 Å, which is averaged out in the structure that is given.", "The list is from before parallel spins gained 54 meV per Nb, so its differences hold much of that gain, and aren't couplings of the spins."]}}